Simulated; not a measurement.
{"property": "segregation of a dopant, solute or vacancy to a planar fault", "host": "Mo", "host_structure": "bcc", "fault": "coherent twin boundary on (1 1 2)", "guest": "Ni on a site of Mo", "series": ["Guests on sites of Mo at the coherent twin boundary on (1 1 2) in bcc Mo"], "definition": "A segregation energy is that of the cell with the guest at a site, less that with it at the reference, 9.0 Å from the fault's middle. A negative one means that the fault binds the guest. The crystal is mirrored across the boundary.", "method": "r²SCAN, with plane waves and PAW, in a fixed periodic cell of 168 sites, in which the faults lie 18 Å apart and the guest 8.9 Å from its images. The learned potential PET-MAD, which knows no charge, relaxed 15 starts, with the guest or its neighbours pushed off each site. r²SCAN relaxed every atom, from each ideal site, keeping each start's symmetry, with each grain's centre held sideways, and also the joint centre of the two twin planes. The plane waves faded out smoothly about a cutoff of 480 eV, with Gaussian smearing of 0.2 eV, and energies are taken to zero width. It was relaxed on 4×4×1 k-points, and its energy is on 7×7×2. The DFT code's search for lower electronic states ran on each final structure, on the coarser mesh, and included magnetic ones. PBEsol and RPBE repeated the main sites as single points on r²SCAN's structures, at 360 and 360 eV. The structures were scaled by 0.993 for PBEsol and 1.008 for RPBE, which brings the pure host to that functional's own volume. There is no spin–orbit coupling, and no vibration or temperature. Neighbours are listed out to 3.33 Å, or to 1.22 times the nearest one's distance if that is more.", "known_errors": "These segregation energies haven't been checked against measurements. Wider or longer cells, or denser k-meshes, moved the energies of ten substitutional solutes in nonmagnetic elemental metals by 0.005 eV (5%) on average, and at most by 0.02. Larger cells weren't tried in compounds. A search with three times the starts and no symmetry changed one of 13 cases drawn at random, none of them an interstitial, by over 0.01 eV. That was Ni in TiN, by 0.06, which can leave its site in several directions. A metal's expansion is an estimate, corrected by the finer mesh's stress and a guessed stiffness, and can differ by 0.05 Å from its relaxed structure's.", "segregation_energy_on_the_site_nearest_the_fault's_middle_eV": {"r2SCAN": -0.232, "PBEsol": -0.216, "RPBE": -0.204}, "agreement": "The methods agree on the sign. They span 0.028, or 13% of their mean size.", "lowest_site_near_the_fault": {"height_ang": -1.36, "segregation_energy_eV": {"r2SCAN": -0.486, "PBEsol": -0.464, "RPBE": -0.434}}, "sites": [{"height_ang": 0.0, "segregation_energy_eV": {"r2SCAN": -0.232, "PBEsol": -0.216, "RPBE": -0.204}, "r2SCAN": {"without_the_guest": {"neighbours_ang": "2 Mo at 2.729, 2 Mo at 2.762, 4 Mo at 2.767, 4 Mo at 3.171, 2 Mo at 3.186", "bader_charge_e": 0.0}, "neighbours_ang": "3 Mo at 2.718, 4 Mo at 2.764, 1 Mo at 2.787, 4 Mo at 3.086, 2 Mo at 3.188", "move_off_the_site_ang": 0.07, "bader_charge_e": -0.48, "segregation_on_the_coarser_mesh_eV": -0.21}}, {"height_ang": -1.36, "segregation_energy_eV": {"r2SCAN": -0.486, "PBEsol": -0.464, "RPBE": -0.434}, "r2SCAN": {"without_the_guest": {"neighbours_ang": "1 Mo at 2.698, 3 Mo at 2.711, 2 Mo at 2.729, 2 Mo at 2.767, 1 Mo at 3.130, 2 Mo at 3.143, 2 Mo at 3.171", "bader_charge_e": -0.02}, "neighbours_ang": "1 Mo at 2.648, 2 Mo at 2.662, 1 Mo at 2.668, 1 Mo at 2.705, 1 Mo at 2.741, 2 Mo at 2.810, 1 Mo at 2.979, 2 Mo at 3.074, 2 Mo at 3.136", "move_off_the_site_ang": 0.09, "bader_charge_e": -0.52, "segregation_on_the_coarser_mesh_eV": -0.488}}, {"height_ang": -2.61, "segregation_energy_eV": {"r2SCAN": -0.036}, "r2SCAN": {"without_the_guest": {"neighbours_ang": "2 Mo at 2.711, 1 Mo at 2.719, 2 Mo at 2.729, 2 Mo at 2.734, 1 Mo at 2.762, 4 Mo at 3.143, 1 Mo at 3.150, 1 Mo at 3.186", "bader_charge_e": 0.01}, "neighbours_ang": "1 Mo at 2.688, 3 Mo at 2.717, 2 Mo at 2.736, 1 Mo at 2.767, 1 Mo at 2.783, 1 Mo at 3.049, 2 Mo at 3.061, 2 Mo at 3.103, 1 Mo at 3.198", "move_off_the_site_ang": 0.06, "bader_charge_e": -0.46, "segregation_on_the_coarser_mesh_eV": -0.044}}, {"height_ang": -7.75, "segregation_energy_eV": {"r2SCAN": 0.015}, "r2SCAN": {"without_the_guest": {"neighbours_ang": "7 Mo at 2.728, 1 Mo at 2.735, 6 Mo at 3.150", "bader_charge_e": 0.0}, "neighbours_ang": "1 Mo at 2.725, 7 Mo at 2.737, 4 Mo at 3.091, 2 Mo at 3.095", "move_off_the_site_ang": 0.0, "bader_charge_e": -0.45, "segregation_on_the_coarser_mesh_eV": 0.01}}, {"height_ang": -9.04, "role": "the reference", "stands_at_eV": 0.0, "r2SCAN": {"without_the_guest": {"neighbours_ang": "8 Mo at 2.728, 6 Mo at 3.150", "bader_charge_e": 0.0}, "neighbours_ang": "2 Mo at 2.728, 6 Mo at 2.737, 6 Mo at 3.092", "move_off_the_site_ang": 0.0, "bader_charge_e": -0.45}}], "relaxation_volume_at_the_reference_from_the_cell's_pressure_r2SCAN_ang3": -4.1, "clean_fault_r2SCAN": {"energy_mJ_per_m2": 637, "expansion_along_the_normal_ang": 0.07, "volume_for_each_site_ang3": 15.7}, "perfect_crystal_r2SCAN": {"space_group": "Im-3m (229)", "unstrained_cell_to_which_the_indices_refer": {"a_ang": 3.151, "b_ang": 3.151, "c_ang": 3.151, "alpha": 90.0, "beta": 90.0, "gamma": 90.0}, "bulk_modulus_at_fixed_shape_and_sites_GPa": 272}, "structures_r2SCAN": {"about": "The atoms are those nearest the guest, in Å from it, with z along the fault's normal.", "cell_ang": [[0.0, -8.912, 0.0], [8.186, 4.456, 0.0], [0.0, 0.0, 36.151]], "at_a_height_of_0.0_ang": ["Ni 0.000 0.000 0.000", "Mo -2.716 0.000 0.000", "Mo -0.824 0.000 -2.591", "Mo -0.824 0.000 2.591", "Mo 0.996 -2.208 -1.331", "Mo 0.996 -2.208 1.331", "Mo 0.996 2.208 -1.331", "Mo 0.996 2.208 1.331", "Mo 2.787 0.000 0.000", "Mo -1.708 2.200 -1.328", "Mo -1.708 2.200 1.328", "Mo -1.708 -2.200 -1.328", "Mo -1.708 -2.200 1.328", "Mo 1.876 0.000 -2.577", "Mo 1.876 0.000 2.577", "Mo -3.563 0.000 -2.598", "Mo -3.563 0.000 2.598", "Mo 0.082 4.456 0.000", "Mo 0.088 -2.225 -3.886", "Mo 0.088 -2.225 3.886", "Mo 0.088 2.225 -3.886", "Mo 0.088 2.225 3.886", "Mo 3.724 -2.223 -1.356", "Mo 3.724 -2.223 1.356", "Mo 3.724 2.223 -1.356", "Mo 3.724 2.223 1.356"], "at_the_reference": ["Ni 0.000 0.000 0.000", "Mo -0.904 0.000 -2.574", "Mo 0.904 0.000 2.574", "Mo 2.736 0.000 0.001", "Mo -2.736 0.000 -0.001", "Mo -0.915 2.238 1.284", "Mo 0.915 2.238 -1.284", "Mo -0.915 -2.238 1.284", "Mo 0.915 -2.238 -1.284", "Mo -1.792 0.000 2.519", "Mo -1.787 2.187 -1.258", "Mo 1.787 2.187 1.258", "Mo 1.792 0.000 -2.519", "Mo -1.787 -2.187 -1.258", "Mo 1.787 -2.187 1.258", "Mo 3.636 0.000 2.559", "Mo -3.636 0.000 -2.559", "Mo 0.002 2.227 3.849", "Mo -0.002 2.227 -3.849", "Mo 0.002 -2.227 3.849", "Mo -0.002 -2.227 -3.849", "Mo -3.637 -2.227 1.280", "Mo 3.637 2.227 -1.280", "Mo -3.637 2.227 1.280", "Mo 3.637 -2.227 -1.280", "Mo 0.000 -4.456 0.000"]}, "run_times": ["r²SCAN relaxation of the perfect crystal, in the DFT code (1 atoms): 13 s on 8 vCPUs (AMD EPYC).", "a search of a boundary's structures on the learned potential PET-MAD (28 atoms): 36 s on 16 vCPUs (Intel Xeon).", "r²SCAN relaxation of a fault, with single points of it and of the perfect crystal, in the DFT code, in which at least one calculation stopped for want of memory (28 atoms): 1,728 s on 16 vCPUs (AMD EPYC).", "a search of a guest's sites and forms on the learned potential PET-MAD (168 atoms): 91 s on 16 vCPUs (AMD EPYC).", "r²SCAN runs of the wide cell without a guest, in the DFT code, 2 runs (168 atoms): 164 to 1,948 s each on 16 vCPUs (AMD EPYC).", "r²SCAN relaxation and single point of a guest at one site, in the DFT code, 5 runs (168 atoms): 2,111 to 3,710 s each on 32 vCPUs (AMD EPYC).", "PBEsol search for the perfect crystal's volume, in the DFT code (1 atoms): 5 s on 8 vCPUs (AMD EPYC).", "PBEsol single points on r²SCAN's structures, in the DFT code, 3 runs (168 atoms): 1,756 to 2,513 s each on 16 vCPUs (AMD EPYC).", "RPBE search for the perfect crystal's volume, in the DFT code (1 atoms): 6 s on 8 vCPUs (AMD EPYC).", "RPBE single points on r²SCAN's structures, in the DFT code, 3 runs (168 atoms): 1,575 to 2,780 s each on 16 vCPUs (AMD EPYC)."]}